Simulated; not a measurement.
{"material": "R-3m KNdTe₂(10-11) on P-3m1 BaMg₂P₂(10-11)", "family": "junctions of semiconductors and insulators", "design": {"substrate": "BaMg2P2", "film": "KNdTe2", "fit": 1}, "method": "One abrupt interface between two stoichiometric slabs in vacuum, at 0 K, with the film strained to the substrate. Indices are on the axes of each space group's standard setting. Each crystal was relaxed beforehand in r²SCAN+rVV10 in VASP. The learned potential PET-MAD ranked its faces and endings, and with D3 chose the arrangement, and but for magnetic metals and some other magnets set the film's thinning and inner displacements and each slab's far face, which DFT holds as they are. r²SCAN+rVV10 in our DFT code (PAW, 480 eV, dipole correction) relaxed up to 6 Å on each side of the interface, and the same atoms of each slab alone, for up to three pairs of endings. The values are those of the pair with the highest work of separation less the cost of its two cuts, which is the potential's less what the bare slabs gain in DFT. Band edges are those of the unstrained bulk crystals in HSE06, plus any spin–orbit shift from r²SCAN in VASP, lined up by the atoms' potentials in each slab's middle, and followed to the interface along any field there.", "check_against_measurements": {"summary": "The valence offsets were compared with published measurements on 103 pairs, whatever face was measured, and the conduction offsets on 40, many of them derived from measured gaps. They were 0.91 and 0.93 eV off (root mean square). Half of the valence offsets were within 0.38 eV, but 19 missed by over 1 eV, and the worst by 3.9 eV. Sorted afterwards, those with a face that is said to be made neutral by a partly filled plane, or with a warning of a field, did no better than predicting no change, and those with a gap of over 6 eV were about 1.2 eV off. The work and the dipole are unchecked. About a fifth of the library was added after this comparison: most of its magnets, ordered alloys and semimetals, every crystal of over 24 atoms, and those with Pr, Nd or a noble gas.", "properties": {"valence offset": {"bar": "missed, with a mean error in a change of 0.92 eV, against a bar of 0.35 and 1.76 for predicting no change", "least_change_taken_as_resolved": "0.95 eV"}, "conduction offset": {"bar": "missed, with a mean error in a change of 0.70 eV, against a bar of 0.35 and 1.42 for predicting no change", "least_change_taken_as_resolved": "0.95 eV"}}}, "warnings": ["The 4f electrons of Nd are held in the core, as for a trivalent atom, by pslibrary's PAW files with an added f projector that was set by agreement with VASP.", "In real KNdTe₂, 4f levels can lie inside this gap, which may then be narrower, and neither code has them.", "Nothing tests how far the two crystals would react in time, or whether this interface could be grown. Other faces, endings or oxygen contents can give very different values."], "caution": "Some of these results are doubtful; see the notes after them.", "substrate": {"formula": "BaMg2P2", "space_group": "P-3m1", "lattice_lengths_A": [4.35, 4.35, 7.578], "face": "(10-11)", "cells_in_the_ending": 1, "outer_planes_before_relaxing": "Mg, BaP at 0.9 Å, P at 1.2 Å, Mg at 2.0 Å", "on_the_relaxed_bare_face": "each element's outermost atom lies at a depth of 0.0 Å for Mg, 0.4 Å for P and 0.5 Å for Ba", "hse06_gap_eV": 1.76, "r2scan_rvv10_gap_without_spin_orbit_coupling_eV": 1.44, "spin_orbit_coupling_included": true, "bare_ionisation_energy_eV": 4.0, "bare_electron_affinity_eV": 2.24}, "film": {"formula": "KNdTe2", "space_group": "R-3m", "lattice_lengths_A": [4.596, 4.596, 24.346], "face": "(10-11)", "cells_in_the_ending": 2, "outer_planes_before_relaxing": "K, Te₂ at 0.9 Å, Nd₂ at 2.0 Å, Te₂ at 3.0 Å", "on_the_relaxed_bare_face": "each element's outermost atom lies at a depth of 0.0 Å for K, 0.8 Å for Te and 2.1 Å for Nd", "note": "The lattice lengths are the unstrained crystal's, and the bare levels the strained film's.", "hse06_gap_eV": 1.59, "r2scan_rvv10_gap_without_spin_orbit_coupling_eV": 1.52, "spin_orbit_coupling_included": true, "bare_ionisation_energy_eV": 4.34, "bare_electron_affinity_eV": 2.75}, "fit": "2 cells of KNdTe₂(10-11) on 2 of BaMg₂P₂(10-11), with [01-1-1] along [1-210], in 73.6 Å² and 118 atoms; the film is strained by +2.5% and −4.9% in the plane and +0.4% along its normal", "values": {"valence_offset_eV": -0.82, "conduction_offset_eV": -0.99, "work_of_separation_J_per_m2": 0.44, "shortest_distance_across_A": 2.86, "interface_dipole_eV": -0.48, "alignment": "staggered (type II), with the lower conduction edge in KNdTe₂ and the higher valence edge in BaMg₂P₂"}, "standard_errors": {}, "definitions": {"valence_offset_eV": "The film's valence edge less the substrate's.", "conduction_offset_eV": "The film's conduction edge less the substrate's.", "work_of_separation_J_per_m2": "The energy to part the interface into two relaxed slabs, with the film still strained.", "shortest_distance_across_A": "The shortest distance between an atom of the substrate and one of the film.", "interface_dipole_eV": "How far joining raises the film's levels against the substrate's, from where a common vacuum level puts them."}, "search": ["the learned potential PET-MAD, with D3's dispersion, relaxed 32 placings, and has a work of separation of 0.49 J/m² for this one", "BaMg₂P₂ ends, before relaxing and in one cell of its face, in Mg, BaP at 0.9 Å, P at 1.2 Å, Mg at 2.0 Å", "KNdTe₂(10-11) is made neutral by a partly filled outer plane, and ends, before relaxing and in 2 cells of its face, in K, Te₂ at 0.9 Å, Nd₂ at 2.0 Å, Te₂ at 3.0 Å", "the potential has no spin, and was given La in place of Nd"], "other_endings": [], "bonding": "shortest distance across 2.86 Å (Te–Mg, the film's atom first); contacts within 1.17 times their covalent radii and 0.7 Å of both atoms' shortest: Te–Mg 1.4 per nm² at 2.86 Å, K–P 1.4 per nm² at 3.34 Å, K–Mg 2.7 per nm² at 3.39–3.72 Å, Te–Ba 1.4 per nm² at 3.60 Å, K–Ba 1.4 per nm² at 4.03 Å", "structure": {"cell_A": [[-8.7, 0.0, 0.0], [-2.175, -8.463, 0.0], [0.0, 0.0, 60.48]], "symbols": "Mg P Ba P Mg Mg P Ba P Mg Mg P Ba P Mg Mg P Ba P Mg Mg P Ba P Mg Mg P Ba P Mg Mg P Ba P Mg Mg P Ba P Mg Mg P Ba P Mg Mg P Ba P Mg Mg P Ba P Mg Mg P Ba P Mg Mg P Ba P Mg Mg P Ba P Mg K Te Te Nd Nd Te Te K K Te Te Nd Nd Te Te K K Te Te Nd Nd Te Te K K Te Te Nd Nd Te Te K K Te Te Nd Nd Te Te K K Te Te Nd Nd Te Te K", "substrate_atoms": 70, "positions_from_the_learned_potential_A": [[-6.52, -5.28, 6.66], [-4.35, -4.05, 7.06], [-6.52, -1.57, 7.17], [-6.52, -7.64, 7.51], [-4.35, -6.47, 8.33], [-4.35, -3.61, 9.64], [-6.53, -2.36, 10.4], [-6.53, -8.39, 10.65], [-4.35, -5.94, 10.86], [-6.52, -4.71, 11.61], [-6.52, -1.92, 13.03], [-4.35, -0.69, 13.82], [-4.35, -6.71, 14.01], [-6.52, -4.27, 14.2], [-4.35, -3.03, 14.98], [-4.35, -0.25, 16.4], [-4.35, -7.47, 17.19], [-6.52, -5.03, 17.38], [-4.35, -2.59, 17.57], [-6.52, -1.35, 18.36], [-4.35, -7.03, 19.78], [-6.52, -5.79, 20.56], [-4.35, -3.35, 20.75], [-6.52, -0.91, 20.94], [-6.52, -8.14, 21.73], [-6.52, -5.36, 23.15], [-4.35, -4.12, 23.89], [-6.52, -1.66, 24.13], [-6.53, -7.7, 24.36], [-4.35, -6.47, 25.08], [-4.26, -3.6, 26.42], [-6.53, -2.45, 27.27], [-4.29, -0.07, 27.75], [-4.32, -6.01, 27.62], [-6.5, -4.91, 27.77], [-2.17, -5.28, 6.66], [-8.7, -4.05, 7.06], [-2.17, -1.57, 7.17], [-2.17, -7.64, 7.51], [-8.7, -6.47, 8.33], [-8.7, -3.61, 9.64], [-2.18, -2.36, 10.4], [-2.18, -8.39, 10.65], [-8.7, -5.94, 10.86], [-2.17, -4.71, 11.61], [-2.17, -1.92, 13.03], [-8.7, -0.69, 13.82], [-8.7, -6.71, 14.01], [-2.17, -4.27, 14.2], [-8.7, -3.03, 14.98], [-8.7, -0.25, 16.4], [-8.7, -7.47, 17.19], [-2.17, -5.03, 17.38], [-8.7, -2.59, 17.57], [-2.17, -1.35, 18.36], [-8.7, -7.03, 19.78], [-2.17, -5.79, 20.56], [-8.7, -3.35, 20.75], [-2.17, -0.91, 20.94], [-2.17, -8.14, 21.73], [-2.17, -5.36, 23.15], [-8.7, -4.12, 23.88], [-2.17, -1.66, 24.12], [-2.17, -7.7, 24.33], [-8.7, -6.46, 25.11], [-8.78, -3.61, 26.41], [-2.15, -2.42, 27.25], [-2.17, -8.42, 27.62], [-8.72, -5.98, 27.67], [-2.22, -4.75, 28.36], [-3.32, -2.14, 53.82], [-1.57, -4.89, 53.04], [-0.42, -0.65, 53.08], [-9.09, -7.42, 51.79], [-7.99, -3.22, 51.77], [-5.3, -1.64, 50.94], [-6.44, -5.87, 50.89], [-3.4, -4.43, 49.98], [-2.29, -0.14, 50.0], [-10.2, -7.15, 48.86], [-9.12, -2.91, 48.87], [-6.49, -1.34, 47.88], [-7.58, -5.57, 47.88], [-5.04, -3.93, 46.83], [-6.13, -8.16, 46.83], [-3.18, -6.72, 45.91], [-2.09, -2.49, 45.91], [-7.85, -1.04, 44.99], [-8.94, -5.27, 44.99], [-6.4, -3.62, 43.94], [-7.48, -7.85, 43.94], [-4.95, -6.21, 42.89], [-3.86, -1.98, 42.89], [-0.91, -0.53, 41.97], [-2.0, -4.77, 41.97], [-7.76, -3.32, 41.04], [-8.85, -7.55, 41.04], [-6.3, -5.9, 40.0], [-5.22, -1.67, 40.0], [-2.68, -0.03, 38.95], [-3.77, -4.26, 38.95], [-0.82, -2.82, 38.03], [-1.91, -7.05, 38.03], [-7.67, -5.6, 37.1], [-6.58, -1.37, 37.1], [-6.21, -8.18, 36.06], [-5.12, -3.95, 36.06], [-2.48, -2.38, 35.07], [-3.61, -6.61, 35.02], [-9.25, -5.18, 34.06], [-8.21, -0.85, 33.91], [-7.37, -7.89, 32.96], [-6.3, -3.66, 32.95], [-3.62, -2.1, 32.21], [-4.74, -6.32, 32.1], [-2.24, -4.71, 31.18], [-1.4, -0.42, 30.84], [-8.22, -3.12, 30.11]], "relaxed_positions_A": [[-6.52, -5.28, 6.66], [-4.35, -4.05, 7.06], [-6.52, -1.57, 7.17], [-6.52, -7.64, 7.51], [-4.35, -6.47, 8.33], [-4.35, -3.61, 9.64], [-6.53, -2.36, 10.4], [-6.53, -8.39, 10.65], [-4.35, -5.94, 10.86], [-6.52, -4.71, 11.61], [-6.52, -1.92, 13.03], [-4.35, -0.69, 13.82], [-4.35, -6.71, 14.01], [-6.52, -4.27, 14.2], [-4.35, -3.03, 14.98], [-4.35, -0.25, 16.4], [-4.35, -7.47, 17.19], [-6.52, -5.03, 17.38], [-4.35, -2.59, 17.57], [-6.52, -1.35, 18.36], [-4.35, -7.03, 19.78], [-6.52, -5.79, 20.56], [-4.35, -3.35, 20.75], [-6.52, -0.91, 20.94], [-6.52, -8.14, 21.73], [-6.52, -5.36, 23.15], [-4.35, -4.11, 23.9], [-6.52, -1.66, 24.14], [-6.53, -7.7, 24.37], [-4.35, -6.46, 25.09], [-4.27, -3.59, 26.44], [-6.51, -2.42, 27.32], [-4.29, -0.04, 27.73], [-4.33, -6.01, 27.65], [-6.49, -4.88, 27.81], [-2.17, -5.28, 6.66], [-8.7, -4.05, 7.06], [-2.17, -1.57, 7.17], [-2.17, -7.64, 7.51], [-8.7, -6.47, 8.33], [-8.7, -3.61, 9.64], [-2.18, -2.36, 10.4], [-2.18, -8.39, 10.65], [-8.7, -5.94, 10.86], [-2.17, -4.71, 11.61], [-2.17, -1.92, 13.03], [-8.7, -0.69, 13.82], [-8.7, -6.71, 14.01], [-2.17, -4.27, 14.2], [-8.7, -3.03, 14.98], [-8.7, -0.25, 16.4], [-8.7, -7.47, 17.19], [-2.17, -5.03, 17.38], [-8.7, -2.59, 17.57], [-2.17, -1.35, 18.36], [-8.7, -7.03, 19.78], [-2.17, -5.79, 20.56], [-8.7, -3.35, 20.75], [-2.17, -0.91, 20.94], [-2.17, -8.14, 21.73], [-2.17, -5.36, 23.15], [-8.69, -4.12, 23.9], [-2.17, -1.65, 24.12], [-2.17, -7.7, 24.35], [-8.69, -6.46, 25.13], [-8.76, -3.6, 26.42], [-2.14, -2.41, 27.27], [-2.17, -8.4, 27.62], [-8.71, -5.97, 27.72], [-2.22, -4.74, 28.33], [-3.3, -2.15, 53.7], [-1.54, -4.89, 52.93], [-0.4, -0.66, 52.97], [-9.07, -7.42, 51.67], [-7.97, -3.23, 51.65], [-5.28, -1.65, 50.83], [-6.41, -5.88, 50.77], [-3.37, -4.44, 49.87], [-2.26, -0.14, 49.89], [-10.17, -7.16, 48.74], [-9.09, -2.91, 48.75], [-6.46, -1.35, 47.76], [-7.55, -5.58, 47.76], [-5.02, -3.94, 46.72], [-6.1, -8.17, 46.72], [-3.15, -6.72, 45.79], [-2.07, -2.49, 45.79], [-7.83, -1.05, 44.87], [-8.91, -5.28, 44.87], [-6.37, -3.63, 43.82], [-7.46, -7.86, 43.82], [-4.92, -6.22, 42.78], [-3.83, -1.99, 42.78], [-0.89, -0.54, 41.85], [-1.97, -4.77, 41.85], [-7.73, -3.33, 40.93], [-8.82, -7.56, 40.93], [-6.28, -5.91, 39.88], [-5.19, -1.68, 39.88], [-2.65, -0.04, 38.83], [-3.74, -4.27, 38.83], [-0.79, -2.82, 37.91], [-1.88, -7.05, 37.91], [-7.64, -5.61, 36.99], [-6.55, -1.38, 36.99], [-6.18, -8.19, 35.94], [-5.1, -3.96, 35.94], [-2.51, -2.38, 35.03], [-3.64, -6.6, 34.96], [-9.26, -5.18, 33.98], [-8.22, -0.85, 33.82], [-7.35, -7.9, 32.96], [-6.29, -3.65, 32.96], [-3.64, -2.09, 32.22], [-4.77, -6.31, 32.08], [-2.34, -4.68, 31.19], [-1.47, -0.41, 30.88], [-8.27, -3.11, 30.08]], "largest_force_eV_per_A": 0.027}, "notes_on_the_results": {"warnings": ["KNdTe₂'s bare levels, and so the dipole, are those of its partly filled plane, and may be far from a real surface's. So may the line-up, where the crystals hardly bond."]}, "run_times": ["structure search with the learned potential PET-MAD and D3 (118 atoms): 126 s on 16 vCPUs (Intel Xeon).", "r²SCAN+rVV10 potentials and edges of a bulk crystal in our DFT code, 2 runs (4 to 5 atoms): 4 to 5 s each on 16 vCPUs (AMD EPYC).", "HSE06 band edges of a bulk crystal in our DFT code (5 atoms): 8 s on 16 vCPUs (AMD EPYC).", "HSE06 band edges of a bulk crystal in our DFT code (4 atoms): 37 s on 16 vCPUs (AMD EPYC).", "r²SCAN+rVV10 relaxation of a slab in our DFT code, 3 runs (48 to 118 atoms): 50 to 520 s each on 16 vCPUs (AMD EPYC, Intel Xeon).", "r²SCAN+rVV10 single point of a slab in our DFT code, 3 runs (48 to 118 atoms): 74 to 211 s each on 16 vCPUs (AMD EPYC, Intel Xeon)."]}